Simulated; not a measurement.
{"formula": "Rb2TiAt6", "space_group": "Fm-3m", "property": "band gap", "method": {"name": "HSE06, without phonons or spin–orbit coupling, but for the values that name the coupling", "program": "dft", "known_error": "We have no test on such crystals, and in our tests on other compounds of early transition metals HSE06 was usually wider than the measured gap, mostly an edge of absorption, by 0.4 to 1.0 eV."}, "notes": ["The change that spin–orbit coupling makes to the gap is from HSE06 made self-consistent with it.", "The remaining notes are on the crystal's structure and ground state.", "Nearly all the compounds of At from which the hull is built are copies of like elements' compounds, so a missing competing phase is likelier than usual.", "Spin–orbit coupling, left out unless a result names it, is strong in At. In our r²SCAN tests it raised four astatides' formation energies by 0.2 eV per At atom, lowered KAtF₄'s by as much, and narrowed the astatides' gaps by up to 0.9 eV.", "The ground state's two gaps alone don't show whether spin–orbit coupling has inverted the bands."], "values": {"band_gap_eV": 1.4, "gap_type": "indirect, but nearly direct", "valence_top_at": "Γ", "conduction_bottom_at": "X", "least_direct_gap_eV": 1.43, "least_direct_gap_at": "Γ", "band_gap_with_spin_orbit_eV": 0.96, "gap_type_with_spin_orbit": "indirect", "least_direct_gap_with_spin_orbit_eV": 1.0}, "structure": {"cell": {"a": 11.584}, "sites": [["Rb", "8c", 0.25, 0.25, 0.25], ["Ti", "4a", 0, 0, 0], ["At", "24e", 0.2464, 0, 0]], "relaxed_in": "r²SCAN+rVV10", "starting_structure": "a guess, made by putting other elements into another crystal's structure, with its cell estimated from like compounds, by learned potentials and a fit to DFT's volumes"}, "ground_state": {"method": "r²SCAN+rVV10", "program": "dft", "energy_above_hull_meV_per_atom": 0, "band_gap_eV": 0.69, "band_gap_with_spin_orbit_eV": 0.39, "magnetic_order": "none"}, "run_times": {"this_property": ["HSE06 single point (9 atoms, 4×4×4 k-mesh): 77 s on 16 vCPUs (Intel Xeon).", "HSE06 single point with band energies (9 atoms, 3×3×3 k-mesh, bands at 3 k-points): 33 s on 16 vCPUs (Intel Xeon).", "HSE06+SOC single point with band energies (9 atoms, 3×3×3 k-mesh, bands at 1 k-point): 3.0 min on 32 vCPUs (Intel Xeon).", "Together these used 2.1 vCPU-hours."]}}